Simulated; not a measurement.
{"material": "F-43m AlAs(110) on Amm2 BaTiO₃(010)", "family": "junctions of semiconductors and insulators", "design": {"substrate": "BaTiO3 Amm2", "film": "AlAs", "fit": 1}, "method": "One abrupt interface between two stoichiometric slabs in vacuum, at 0 K, with the film strained to the substrate. Indices are on the axes of each space group's standard setting. Each crystal was relaxed beforehand in r²SCAN+rVV10 in VASP. The learned potential PET-MAD ranked its faces and endings, and with D3 chose the arrangement, and but for magnetic metals and some other magnets set the film's thinning and inner displacements and each slab's far face, which DFT holds as they are. r²SCAN+rVV10 in our DFT code (PAW, 480 eV, dipole correction) relaxed up to 6 Å on each side of the interface, and the same atoms of each slab alone, for up to three pairs of endings. The values are those of the pair with the highest work of separation less the cost of its two cuts, which is the potential's less what the bare slabs gain in DFT. Band edges are those of the unstrained bulk crystals in HSE06, plus any spin–orbit shift from r²SCAN in VASP, lined up by the atoms' potentials in each slab's middle, and followed to the interface along any field there.", "check_against_measurements": {"summary": "The valence offsets were compared with published measurements on 103 pairs, whatever face was measured, and the conduction offsets on 40, many of them derived from measured gaps. They were 0.91 and 0.93 eV off (root mean square). Half of the valence offsets were within 0.38 eV, but 19 missed by over 1 eV, and the worst by 3.9 eV. Sorted afterwards, those with a face that is said to be made neutral by a partly filled plane, or with a warning of a field, did no better than predicting no change, and those with a gap of over 6 eV were about 1.2 eV off. The work and the dipole are unchecked. About a fifth of the library was added after this comparison: most of its magnets, ordered alloys and semimetals, every crystal of over 24 atoms, and those with Pr, Nd or a noble gas.", "properties": {"valence offset": {"bar": "missed, with a mean error in a change of 0.92 eV, against a bar of 0.35 and 1.76 for predicting no change", "least_change_taken_as_resolved": "0.95 eV"}, "conduction offset": {"bar": "missed, with a mean error in a change of 0.70 eV, against a bar of 0.35 and 1.42 for predicting no change", "least_change_taken_as_resolved": "0.95 eV"}}}, "known_limit": "Our DFT code often warns that a k-mesh, which is shifted off Γ, lacks the crystal's symmetry. For 107 bulk crystals with that warning, the HSE06 gaps were within 0.1 eV of VASP's. Its effect on the slabs is untested.", "warnings": ["Nothing tests how far the two crystals would react in time, or whether this interface could be grown. Other faces, endings or oxygen contents can give very different values."], "caution": "Some of these results are doubtful; see the notes after them.", "substrate": {"formula": "BaTiO3", "space_group": "Amm2", "lattice_lengths_A": [3.972, 5.668, 5.683], "face": "(010)", "cells_in_the_ending": 1, "outer_planes_before_relaxing": "O, BaTiO at 1.4 Å, O₂ at 2.8 Å (the cut goes through a plane of O₂, and leaves it partly filled, with O)", "on_the_relaxed_bare_face": "each element's outermost atom lies at a depth of 0.0 Å for O, 1.1 Å for Ba and 1.2 Å for Ti", "hse06_gap_eV": 3.52, "r2scan_rvv10_gap_without_spin_orbit_coupling_eV": 2.44, "spin_orbit_coupling_included": true, "bare_ionisation_energy_eV": 6.99, "bare_electron_affinity_eV": 3.47}, "film": {"formula": "AlAs", "space_group": "F-43m", "lattice_lengths_A": [5.667, 5.667, 5.667], "face": "(110)", "cells_in_the_ending": 1, "outer_planes_before_relaxing": "AlAs, AlAs at 2.0 Å", "on_the_relaxed_bare_face": "each element's outermost atom lies at a depth of 0.0 Å for As and 0.7 Å for Al", "note": "The lattice lengths are the unstrained crystal's, and the bare levels the strained film's.", "hse06_gap_eV": 1.98, "r2scan_rvv10_gap_without_spin_orbit_coupling_eV": 1.76, "spin_orbit_coupling_included": true, "bare_ionisation_energy_eV": 5.75, "bare_electron_affinity_eV": 3.77}, "fit": "1 cell of AlAs(110) on 1 of BaTiO₃(010), with [1-10] along [100], in 22.6 Å² and 53 atoms; the film is strained by +0.3% and −0.9% in the plane and +0.1% along its normal", "values": {"valence_offset_eV": 3.39, "conduction_offset_eV": 1.86, "work_of_separation_J_per_m2": 1.62, "shortest_distance_across_A": 1.82, "interface_dipole_eV": 2.15, "alignment": "staggered (type II), with the lower conduction edge in BaTiO₃ and the higher valence edge in AlAs"}, "standard_errors": {"valence_offset_eV": 0.2, "conduction_offset_eV": 0.2, "interface_dipole_eV": 0.2}, "definitions": {"valence_offset_eV": "The film's valence edge less the substrate's.", "conduction_offset_eV": "The film's conduction edge less the substrate's.", "work_of_separation_J_per_m2": "The energy to part the interface into two relaxed slabs, with the film still strained.", "shortest_distance_across_A": "The shortest distance between an atom of the substrate and one of the film.", "interface_dipole_eV": "How far joining raises the film's levels against the substrate's, from where a common vacuum level puts them.", "standard_errors": "Rough allowances for tied endings, a field in a slab, charge in r²SCAN's bands or a semimetal's gap on the k-mesh. They aren't statistical, and leave out the method's own error."}, "search": ["the learned potential PET-MAD, with D3's dispersion, relaxed 32 placings, and has a work of separation of 1.72 J/m² for this one", "BaTiO₃ ends, before relaxing and in one cell of its face, in O, BaTiO at 1.4 Å, O₂ at 2.8 Å (the cut goes through a plane of O₂, and leaves it partly filled, with O)", "AlAs ends, before relaxing and in one cell of its face, in AlAs, AlAs at 2.0 Å"], "other_endings": [], "bonding": "shortest distance across 1.82 Å (Al–O, the film's atom first); contacts within 1.17 times their covalent radii and 0.7 Å of both atoms' shortest: Al–O 4.4 per nm² at 1.82 Å, As–Ba 4.4 per nm² at 3.22 Å", "structure": {"cell_A": [[3.972, 0.0, 0.0], [0.0, 5.683, 0.0], [0.0, 0.0, 50.4]], "symbols": "O Ba Ti O O O Ba Ti O O O Ba Ti O O O Ba Ti O O O Ba Ti O O O Ba Ti O O O Ba Ti O O Al As Al As Al As Al As Al As Al As Al As Al As Al As", "substrate_atoms": 35, "positions_from_the_learned_potential_A": [[1.98, 1.42, 6.53], [0.0, 0.01, 7.59], [2.0, 2.63, 7.77], [3.97, 3.01, 7.69], [1.99, 1.51, 9.19], [1.98, 4.43, 9.07], [0.0, 2.85, 10.57], [1.99, 5.6, 10.52], [3.97, 0.06, 10.52], [1.99, 4.35, 11.93], [1.99, 1.51, 11.98], [0.0, 0.01, 13.38], [1.99, 2.78, 13.38], [0.0, 2.92, 13.38], [1.99, 1.51, 14.77], [1.99, 4.35, 14.82], [0.0, 2.85, 16.21], [1.99, 5.62, 16.21], [0.0, 0.08, 16.21], [1.99, 4.35, 17.6], [1.99, 1.51, 17.65], [0.0, 0.01, 19.04], [1.99, 2.78, 19.04], [0.0, 2.92, 19.04], [2.0, 1.52, 20.46], [2.0, 4.36, 20.56], [3.95, 2.9, 21.82], [1.91, 5.67, 21.91], [0.05, 0.1, 21.92], [2.03, 4.5, 23.43], [2.01, 1.55, 23.29], [3.96, 0.17, 24.93], [1.91, 2.84, 24.54], [0.06, 3.02, 24.55], [2.05, 1.79, 26.07], [2.1, 2.95, 43.18], [0.12, 4.12, 43.87], [0.12, 5.35, 41.75], [2.11, 1.1, 41.63], [2.1, 2.54, 39.63], [0.12, 3.98, 39.67], [0.11, 5.36, 37.64], [2.1, 1.1, 37.64], [2.1, 2.52, 35.64], [0.11, 3.95, 35.64], [0.11, 5.36, 33.63], [2.1, 1.1, 33.63], [2.1, 2.52, 31.61], [0.11, 3.95, 31.65], [0.11, 5.35, 29.62], [2.1, 1.09, 29.63], [2.1, 2.61, 27.68], [0.12, 4.03, 27.63]], "relaxed_positions_A": [[1.98, 1.42, 6.53], [0.0, 0.01, 7.59], [2.0, 2.63, 7.77], [3.97, 3.01, 7.69], [1.99, 1.51, 9.19], [1.98, 4.43, 9.07], [0.0, 2.85, 10.57], [1.99, 5.6, 10.52], [3.97, 0.06, 10.52], [1.99, 4.35, 11.93], [1.99, 1.51, 11.98], [0.0, 0.01, 13.38], [1.99, 2.78, 13.38], [0.0, 2.92, 13.38], [1.99, 1.51, 14.77], [1.99, 4.35, 14.82], [0.0, 2.85, 16.21], [1.99, 5.62, 16.21], [0.0, 0.08, 16.21], [1.99, 4.35, 17.6], [1.99, 1.51, 17.65], [0.0, 0.01, 19.04], [1.99, 2.78, 19.04], [0.0, 2.92, 19.04], [1.99, 1.52, 20.44], [1.99, 4.36, 20.54], [3.95, 2.89, 21.83], [1.91, 5.66, 21.91], [0.05, 0.1, 21.9], [2.02, 4.49, 23.41], [2.0, 1.55, 23.27], [3.95, 0.16, 24.94], [1.9, 2.83, 24.54], [0.06, 3.0, 24.52], [2.04, 1.75, 26.05], [2.11, 2.95, 43.18], [0.13, 4.12, 43.87], [0.13, 5.35, 41.75], [2.12, 1.1, 41.63], [2.11, 2.54, 39.63], [0.13, 3.98, 39.67], [0.12, 5.36, 37.64], [2.11, 1.11, 37.64], [2.11, 2.52, 35.64], [0.13, 3.95, 35.64], [0.12, 5.36, 33.63], [2.11, 1.11, 33.63], [2.11, 2.51, 31.61], [0.12, 3.94, 31.64], [0.13, 5.33, 29.61], [2.11, 1.09, 29.61], [2.11, 2.58, 27.67], [0.13, 4.01, 27.59]], "largest_force_eV_per_A": 0.029}, "notes_on_the_results": {"warnings": ["The slab of BaTiO₃ carries a field, by which its levels are put 0.13 eV lower at the interface than in its middle. The values are less sure for that.", "BaTiO₃'s bare levels, and so the dipole, are those of its partly filled plane, and may be far from a real surface's. So may the line-up, where the crystals hardly bond.", "In r²SCAN's narrower gaps the two crystals' bands overlap, so charge that passes between them may make the offsets too small."]}, "run_times": ["structure search with the learned potential PET-MAD and D3 (53 atoms): 100 s on 16 vCPUs (Intel Xeon).", "r²SCAN+rVV10 potentials and edges of a bulk crystal in our DFT code, 2 runs (2 to 5 atoms): 4 to 17 s each on 16 vCPUs (AMD EPYC, Intel Xeon).", "HSE06 band edges of a bulk crystal in our DFT code, 2 runs (2 to 5 atoms): 6 to 19 s each on 16 vCPUs (AMD EPYC, Intel Xeon).", "r²SCAN+rVV10 relaxation of a slab in our DFT code, 3 runs (18 to 53 atoms): 28 to 102 s each on 16 vCPUs (AMD EPYC, Intel Xeon).", "r²SCAN+rVV10 single point of a slab in our DFT code, 3 runs (18 to 53 atoms): 17 to 75 s each on 16 vCPUs (Intel Xeon)."]}